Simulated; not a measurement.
{"property": "migration barrier, by several methods", "host": "SrTiO3", "host_structure": "tetragonal", "defect": "vacancy of Ti", "charge": -4, "unpaired_electrons": 0, "definition": "One hop of an atom of Ti into the fully charged vacancy, over the second shortest distance between two sites of that element (in r²SCAN's perfect crystal, 3.91 Å), counted from the lower of its two ends. It had one elastic band, and no other path or form was sought, so it needn't be the barrier to long-range diffusion. That charge needn't be the stable one. This hop runs at 0° to the c axis, which lies along z.", "in_every_method": "The structures are r²SCAN's, in fixed supercells on the host's r²SCAN lattice, and the other methods' values are at those. A method shares the doubts of those that it builds on. There is no zero-point, thermal or spin–orbit term, and the two functionals have no added dispersion term. The supercells have no spin polarisation. A charged cell has a uniform background, and no correction, which would nearly cancel in a barrier.", "check_against_measurements": "The measured barriers were in cubic halides, LiH, MgO and SrTiO₃, and all but one were under 1 eV, so they say little of other oxides, nitrides or higher charges, whose errors may be several times as large.", "methods": [{"method": "r²SCAN", "program": "dft", "how": "Plane-wave PAW DFT at 520 eV, in 270 sites. The structures were relaxed with one mean-value k-point, and the value is from single points with 2×2×2 k-points.", "known_error": "It missed 18 measured barriers of vacancies in simple salts and oxides by 0.10 eV on average (at worst 0.34 too low).", "doubts": ["Some of these results are doubtful; see the notes after them."], "barrier_eV": 5.16, "notes_on_the_results": {"doubts": ["The elastic band doubled back on itself, so its highest point may not be the hop's lowest saddle."]}}, {"method": "HSE06", "program": "dft", "how": "r²SCAN's value, plus the change from r²SCAN to HSE06 in self-consistent single points, in 80 sites at 520 eV with 2×2×2 k-points.", "known_error": "It missed 18 measured barriers of vacancies in simple salts and oxides by 0.12 eV on average (at worst 0.38 too low).", "barrier_eV": 5.04}, {"method": "RPA+ on r²SCAN's orbitals", "program": "dft", "how": "r²SCAN's value, plus the change from r²SCAN to exact exchange with random-phase correlation and a local short-range correction, evaluated once on r²SCAN's orbitals. That is for the whole cell of 80 sites at 500 eV, without the cores' correlation, at the one k-point (½, ½, 0).", "known_error": "It missed 18 measured barriers of vacancies in simple salts and oxides by 0.09 eV on average (at worst 0.33 too low). Another k-point moved its change by up to 0.24 eV in a test with a small gap, and by 0.03 or less in four others.", "barrier_eV": 5.29, "each_run_with_its_scf": ["16.7 minutes on 32 vCPUs, with 20 GiB", "14.8 minutes on 32 vCPUs, with 20 GiB"]}, {"method": "RPA+ on HSE06's orbitals", "program": "dft", "how": "HSE06's value, plus the change from HSE06 to exact exchange with random-phase correlation and a local short-range correction, evaluated once on HSE06's orbitals. That is for the whole cell of 80 sites at 500 eV, without the cores' correlation, at the one k-point (½, ½, 0).", "known_error": "It missed 18 measured barriers of vacancies in simple salts and oxides by 0.09 eV on average (at worst 0.34 too low). Other k-points moved its change by up to 0.05 eV in five hops in Si and Ge.", "barrier_eV": 5.38, "each_run_with_its_scf": ["18.2 minutes on 32 vCPUs, with 28 GiB", "21.7 minutes on 32 vCPUs, with 28 GiB"]}, {"method": "CCSD(T) embedded in RPA+", "program": "dft", "how": "The value in RPA+ on HSE06's orbitals, plus the change when coupled cluster with singles, doubles and perturbative triples replaces it for a region around the defect, in the same cell and at the same k-point. It keeps about 8 to 11 virtual natural orbitals for each occupied one, with an MP2 correction for more. The rest of the crystal stays in RPA+.", "known_error": "It missed 18 measured barriers of vacancies in simple salts and oxides by 0.09 eV on average (at worst 0.34 too low). A larger region or more virtual orbitals moved it by up to 0.03 eV in five simple closed-shell hops.", "why_null": "It wasn't run, since a region of whole shells, with all the nearest neighbours of the atoms that change, would have over about 48 occupied orbitals, the limit that was set for these machines' memory.", "barrier_eV": null}], "structures": {"about": "r²SCAN's places in the smaller cell, in Å, of the atoms near the change, at the minimum and then at the saddle, where like atoms are paired by nearness.", "unit_cell_ang": [[-5.518, 0.0, 0.0], [0.0, 5.518, 0.0], [2.759, -2.759, -3.914]], "supercell_ang": [[-11.036, 0.0, 0.0], [0.0, 11.036, 0.0], [5.518, -5.518, -7.827]], "atoms": ["Ti 0.00 0.00 0.00 → 0.15 -0.93 -2.25", "Sr 0.00 -2.59 -2.04 → -0.25 -3.41 -1.81", "O 1.21 -1.51 0.08 → 1.29 -1.56 -0.77", "O 0.05 0.07 -1.78 → -0.16 0.68 -1.97", "O -1.43 -1.54 -3.80 → -1.21 -1.60 -3.36", "O 1.54 -1.38 -3.88 → 1.56 -1.19 -3.46", "Ti 2.74 -2.76 0.01 → 2.67 -2.72 -0.04", "O 1.49 1.29 0.17 → 1.62 1.43 0.22", "O -1.58 -1.21 -0.05 → -1.43 -1.53 -0.55", "O -0.13 -0.05 2.02 → 0.02 -0.19 2.09", "O -1.28 1.56 0.03 → -1.55 1.52 0.26", "O 0.01 -5.24 -1.89 → -0.20 -5.67 -1.95", "O -1.27 -3.94 0.14 → -1.37 -4.18 0.20", "O 1.52 -4.26 0.24 → 1.38 -4.21 -0.08", "O 1.25 -4.04 -4.04 → 1.24 -3.98 -3.77", "Sr 2.61 0.01 -2.07 → 2.88 0.20 -1.80", "O 2.61 -2.86 -1.89 → 3.08 -2.96 -1.98", "Sr -0.02 -2.72 2.01 → -0.08 -2.68 1.95", "O -1.53 -4.24 -3.99 → -1.47 -4.24 -4.01", "O -2.82 -2.88 -1.90 → -2.92 -3.15 -1.94", "O 2.86 -2.59 1.99 → 2.41 -2.50 1.84", "O 3.94 -1.17 -0.13 → 4.01 -1.21 0.03", "Sr 2.75 0.00 1.97 → 2.62 0.03 2.00", "Ti 0.00 -5.53 -0.03 → -0.04 -5.60 0.21", "Ti -0.01 -5.51 -3.94 → -0.04 -5.57 -3.94", "Sr -2.61 0.02 -2.04 → -2.72 0.20 -1.89", "Ti -2.73 -2.77 0.02 → -2.76 -2.69 0.01"]}, "run_times": ["r²SCAN relaxation of the crystal, in the DFT code (10 atoms): 13 s on 16 vCPUs (AMD EPYC).", "r²SCAN relaxation, in the DFT code, 4 runs (79 to 269 atoms): 40 to 290 s each on 16 vCPUs (AMD EPYC).", "r²SCAN elastic band, in the DFT code, 2 runs (79 to 269 atoms): 139 to 1,845 s each on 32 vCPUs (AMD EPYC).", "r²SCAN single point, in the DFT code, 4 runs (79 to 269 atoms): 19 to 285 s each on 16 vCPUs (AMD EPYC).", "HSE06 single point, in the DFT code, 2 runs (79 atoms): 79 to 104 s each on 16 vCPUs (AMD EPYC).", "RPA+ single point on r²SCAN's orbitals, in the DFT code, 2 runs (79 atoms): 888 to 1,002 s each on 32 vCPUs (AMD EPYC).", "RPA+ single point on HSE06's orbitals, in the DFT code, 2 runs (79 atoms): 1,096 to 1,303 s each on 32 vCPUs (AMD EPYC)."]}